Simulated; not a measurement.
{"property": "how strain changes a point defect's energies", "host": "rock-salt MgO", "formula": "MgO", "defect": "Al on a site of Mg paired with N on a site of O", "symbol": "Al_Mg–N_O", "method": "Plane-wave PAW DFT, in a supercell of 160 sites with one k-point away from Γ, Gaussian smearing of 0.01 eV and no symmetry, at 0 K and without vibrations, dispersion or spin–orbit coupling. Each charge starts from its own lowest site, structure and spin, which a search of many sites, rebonded shapes and random moves had found in r²SCAN and HSE06, without strain and with an older build. HSE06 relaxed the atoms to 0.005 eV/Å without strain, and to 0.01 at each strain of the series. DD-r²SCAN and r²SCAN each moved the atoms again, without strain. Each method has its own lattice and elastic constants, and its cutoff's middle is 510 eV in HSE06, 570 eV in DD-r²SCAN and 570 eV in r²SCAN. DD-r²SCAN is a dielectric-dependent global hybrid on r²SCAN, whose 33.3% of exact exchange is the inverse of r²SCAN's optical permittivity. G₀W₀ gives only the slope of the host's gap, on r²SCAN's orbitals and lattice and among 6×6×6 k-points. Each relaxed cell was searched for lower electronic states, with an open shell's net spin held. A strained one starts from the unstrained structure and magnetic order, so another form may come lower under strain. Dipoles come from the stress less the perfect supercell's, averaged over the defect's own symmetry. Charged formation energies have Kumagai and Oba's correction, with r²SCAN's static permittivity and its slope in the strain. Their dipoles take the band edge's own slope, in place of the program's estimated offset.", "known_error": "Against measurements, and as a share of their mean size, HSE06 missed the volumes of 12 dopants in Si, Ge, GaAs and diamond by 20% on average, the pressure shifts of 16 levels in Si, Ge, GaAs and InP by 19%, and the traceless dipoles of 6 defects in Si and diamond by 26%, with every clear sign right. Most of those levels' shifts are largely the band's own. No other host was checked, and so no oxide or nitride.", "definitions": "Strain and stress are positive in tension. The conventional cell's a lies along x and its b in the plane of x and y, and tensors are listed as xx, yy, zz, yz, xz and xy. The elastic dipole is minus the formation energy's slope in the strain, with the atoms' chemical potentials fixed. The relaxation volume is that energy's slope in the pressure, where 1 Å³ is 6.24 meV/GPa. It's the crystal's change of volume at a fixed number of sites. An atom's listed neighbours are only its nearest, and may leave out bonds that are over about a tenth longer. A charged defect's values depend on where its electrons go, and have the Fermi level tied to the valence band's top unless they name the conduction band. Where a strain splits either edge, dipoles and slopes take its mean, while the series takes the highest valence state and the lowest conduction one. Under biaxial strain the crystal is a film on the named plane with a free face, and under uniaxial stress a bar along the named direction with free sides, both by linear elasticity. Slopes are for the printed orientation under each equivalent plane or direction. The series takes at each sign the one that lowers the energy most, as if the defect could turn. Each charge is oriented and turned by itself, so the difference of two charges' printed slopes needn't be a level's.", "notes": ["At the charge +2: In the search this pair lay above its separated parts at every Fermi level, so it isn't bound, and would last only while they can't move.", "By the search it can also take the charge +4, at which it wasn't strained.", "All the methods share a supercell and k-point that needn't have the host's symmetry. Where an unpaired electron has nearly equal orbitals to choose from, that can pick one or turn the dipole."], "host_crystal": {"space_group": "Fm-3m", "a_b_c_Å": {"HSE06": [4.202, 4.202, 4.202], "DD-r²SCAN": [4.166, 4.166, 4.166], "r²SCAN": [4.204, 4.204, 4.204]}, "volume_per_atom_Å3": {"HSE06": 9.27, "DD-r²SCAN": 9.04, "r²SCAN": 9.29}, "bulk_modulus_GPa": {"HSE06": 167, "DD-r²SCAN": 181, "r²SCAN": 167}, "elastic_constants_in_HSE06_GPa": {"C11": 306, "C12": 97, "C44": 155}, "band_gap_eV": {"HSE06": 6.55, "DD-r²SCAN": 8.94, "r²SCAN": 5.69}, "gap_under_pressure_meV_per_GPa": {"HSE06": 64.5, "DD-r²SCAN": 64.7, "r²SCAN": 61.2, "G₀W₀": 73.0}, "dipole_to_add_per_unit_charge_for_the_conduction_band_in_HSE06_eV": [10.8, 10.8, 10.8, 0.0, 0.0, 0.0]}, "states": [{"charge": 2, "net_spin_μB": 2, "structure_in_HSE06": {"point_group_within_0.04_Å": "4mm", "in_words": "One Al has 5 O at 1.89 to 1.97 Å and 1 N at 2.01 Å, and lies on a site of Mg, which in the perfect crystal has 6 neighbours at a mean 2.10 Å. One N has 1 Al at 2.01 Å and 5 Mg at 2.25 to 2.35 Å, and lies 0.18 Å from a site of O, which in the perfect crystal has 6 neighbours at a mean 2.10 Å. The largest moments, in μB, are 1.34 on N.", "nearest_atoms_Å": ["Al 0.00 0.00 1.01", "N 0.00 0.00 -1.01", "O 0.00 0.00 2.89", "O 1.96 0.00 0.90", "O 0.00 1.96 0.90", "O -1.96 0.00 0.90", "O 0.00 -1.96 0.90", "Mg 2.24 0.00 -1.21", "Mg -2.24 0.00 -1.21", "Mg 0.00 2.24 -1.21", "Mg 0.00 -2.24 -1.21", "Mg 0.00 0.00 -3.36"]}, "Bader_charges_and_volumes_in_HSE06": "Al +2.57 e and 3.3 Å³; N -1.17 e and 14.2 Å³; the perfect host's Mg +1.74 e and 4.5 Å³; the perfect host's O -1.74 e and 14.1 Å³", "elastic_dipole_eV": {"HSE06": [3.4, 3.4, 1.8, 0.0, 0.0, 0.0], "DD-r²SCAN": [3.8, 3.8, 2.0, 0.0, 0.0, 0.0], "r²SCAN": [3.1, 3.1, 1.8, 0.0, 0.0, 0.0]}, "relaxation_volume_Å3": {"HSE06": 2.8, "DD-r²SCAN": 2.9, "r²SCAN": 2.6}, "relaxation_volume_with_the_Fermi_level_at_the_conduction_band_Å3": {"HSE06": 23.4, "DD-r²SCAN": 23.6, "r²SCAN": 22.2}, "slopes_of_the_formation_energy": {"meV_per_%_of_biaxial_strain": {"(0 0 1)": {"HSE06": -57, "DD-r²SCAN": -65, "r²SCAN": -52}, "(0 1 0), (1 0 0)": {"HSE06": -30, "DD-r²SCAN": -36, "r²SCAN": -30}}, "meV_per_%_of_strain_under_uniaxial_stress": {"[1 1 0], [1 -1 0]": {"HSE06": -27, "DD-r²SCAN": -30, "r²SCAN": -25}, "[1 0 -1], [0 1 1], [1 0 1], [0 1 -1]": {"HSE06": -14, "DD-r²SCAN": -17, "r²SCAN": -14}}}}, {"charge": 1, "net_spin_μB": 1, "structure_in_HSE06": {"point_group_within_0.04_Å": "mm2", "in_words": "One N has 1 Al at 1.99 Å and 5 Mg at 2.15 to 2.24 Å, and lies on a site of O, which in the perfect crystal has 6 neighbours at a mean 2.10 Å. One Al has 5 O at 1.95 to 1.99 Å and 1 N at 1.99 Å, and lies on a site of Mg, which in the perfect crystal has 6 neighbours at a mean 2.10 Å. The largest moments, in μB, are 0.69 on N.", "nearest_atoms_Å": ["N 0.99 0.00 0.00", "Al -0.99 0.00 0.00", "O -2.94 0.00 0.00", "O -0.99 0.00 -1.99", "O -0.99 -1.99 0.00", "O -0.99 0.00 1.99", "O -0.99 1.99 0.00", "Mg 1.13 -0.04 -2.15", "Mg 1.14 -2.15 -0.04", "Mg 1.14 2.15 0.04", "Mg 1.14 0.04 2.15", "Mg 3.23 0.00 0.00"]}, "Bader_charges_and_volumes_in_HSE06": "N -1.77 e and 15.0 Å³; Al +2.56 e and 3.3 Å³", "elastic_dipole_eV": {"HSE06": [-1.1, -0.5, -0.5, 3.0, 0.0, 0.0], "DD-r²SCAN": [-1.0, -0.5, -0.5, 3.1, 0.0, 0.0], "r²SCAN": [-0.9, -0.4, -0.4, 3.1, 0.0, 0.0]}, "relaxation_volume_Å3": {"HSE06": -0.7, "DD-r²SCAN": -0.6, "r²SCAN": -0.5}, "relaxation_volume_with_the_Fermi_level_at_the_conduction_band_Å3": {"HSE06": 9.6, "DD-r²SCAN": 9.8, "r²SCAN": 9.3}, "slopes_of_the_formation_energy": {"meV_per_%_of_biaxial_strain": {"(0 0 1), (0 1 0)": {"HSE06": 13, "DD-r²SCAN": 12, "r²SCAN": 10}, "(1 0 0)": {"HSE06": 4, "DD-r²SCAN": 4, "r²SCAN": 2}}, "meV_per_%_of_strain_under_uniaxial_stress": {"[1 1 0], [1 -1 0], [1 0 -1], [1 0 1]": {"HSE06": 6, "DD-r²SCAN": 6, "r²SCAN": 5}, "[0 1 1]": {"HSE06": -30, "DD-r²SCAN": -31, "r²SCAN": -31}, "[0 1 -1]": {"HSE06": 34, "DD-r²SCAN": 35, "r²SCAN": 33}}}}, {"charge": 0, "net_spin_μB": 0, "structure_in_HSE06": {"point_group_within_0.1_Å": "4mm", "in_words": "One N has 1 Al at 1.90 Å and 5 Mg at 2.07 to 2.14 Å, and lies on a site of O, which in the perfect crystal has 6 neighbours at a mean 2.10 Å. One Al has 1 N at 1.90 Å and 5 O at 2.02 to 2.06 Å, and lies on a site of Mg, which in the perfect crystal has 6 neighbours at a mean 2.10 Å.", "nearest_atoms_Å": ["N 0.00 0.00 0.95", "Al 0.00 0.00 -0.95", "O 0.00 -2.02 -1.07", "O 2.02 0.00 -1.07", "O -2.02 0.00 -1.07", "O 0.00 2.02 -1.07", "O 0.00 0.00 -3.01", "Mg 2.07 0.00 1.07", "Mg -2.07 0.00 1.07", "Mg 0.00 2.07 1.07", "Mg 0.00 -2.07 1.07", "Mg 0.00 0.00 3.10"]}, "Bader_charges_and_volumes_in_HSE06": "N -2.43 e and 15.8 Å³; Al +2.55 e and 3.4 Å³", "elastic_dipole_eV": {"HSE06": [-0.9, -0.9, -1.5, 0.0, 0.0, 0.0], "DD-r²SCAN": [-0.8, -0.8, -1.4, 0.0, 0.0, 0.0], "r²SCAN": [-0.8, -0.8, -1.4, 0.0, 0.0, 0.0]}, "relaxation_volume_Å3": {"HSE06": -1.1, "DD-r²SCAN": -0.9, "r²SCAN": -0.9}, "slopes_of_the_formation_energy": {"meV_per_%_of_biaxial_strain": {"(0 0 1)": {"HSE06": 8, "DD-r²SCAN": 7, "r²SCAN": 7}, "(0 1 0), (1 0 0)": {"HSE06": 18, "DD-r²SCAN": 17, "r²SCAN": 17}}, "meV_per_%_of_strain_under_uniaxial_stress": {"[1 1 0], [1 -1 0]": {"HSE06": 4, "DD-r²SCAN": 3, "r²SCAN": 3}, "[1 0 -1], [0 1 1], [1 0 1], [0 1 -1]": {"HSE06": 9, "DD-r²SCAN": 8, "r²SCAN": 8}}}}], "levels": [{"transition": "(+2/+1)", "notes": ["In r²SCAN it lies outside the gap."], "above_the_valence_band_eV": {"HSE06": 0.54, "DD-r²SCAN": 1.53, "r²SCAN": -0.08}, "growth_of_its_distance_from_the_valence_band_meV_per_GPa": {"HSE06": -22, "DD-r²SCAN": -22, "r²SCAN": -19}, "growth_of_its_distance_from_the_conduction_band_meV_per_GPa": {"HSE06": 86, "DD-r²SCAN": 86, "r²SCAN": 81}}, {"transition": "(+1/0)", "above_the_valence_band_eV": {"HSE06": 1.76, "DD-r²SCAN": 2.99, "r²SCAN": 1.09}, "growth_of_its_distance_from_the_valence_band_meV_per_GPa": {"HSE06": -2, "DD-r²SCAN": -2, "r²SCAN": -3}, "growth_of_its_distance_from_the_conduction_band_meV_per_GPa": {"HSE06": 67, "DD-r²SCAN": 67, "r²SCAN": 64}}], "agreement_of_the_methods": "Each of the defect's volumes and slopes has 3 methods. Of the 18 that aren't close to zero, they agree on every sign, and their range is a median 11% of the largest size. They agree on the order of the charges' volumes.", "series_in_HSE06": {"hydrostatic_pressure": {"volume_change_%": [-1.5, 0.0, 1.5], "pressure_GPa": [2.59, 0.0, -2.42], "band_gap_eV": [6.718, 6.554, 6.395], "charge_+2": {"change_in_formation_energy_meV": [41, 0, -42], "the_same_at_the_conduction_band_meV": [368, 0, -360], "mean_distance_from_Al_to_its_5_nearest_O_Å": [1.942, 1.949, 1.955], "mean_distance_from_N_to_its_1_nearest_Al_Å": [2.009, 2.014, 2.018]}, "charge_+1": {"change_in_formation_energy_meV": [-11, 0, 11], "the_same_at_the_conduction_band_meV": [153, 0, -149], "mean_distance_from_N_to_its_1_nearest_Al_Å": [1.978, 1.985, 1.991], "mean_distance_from_Al_to_its_5_nearest_O_Å": [1.973, 1.98, 1.987]}, "charge_0": {"change_in_formation_energy_meV": [-16, 0, 16], "mean_distance_from_N_to_its_1_nearest_Al_Å": [1.896, 1.902, 1.909], "mean_distance_from_Al_to_its_1_nearest_N_Å": [1.896, 1.902, 1.909]}, "(+2/+1)_above_the_valence_band_eV": [0.49, 0.542, 0.594], "(+1/0)_above_the_valence_band_eV": [1.758, 1.764, 1.769]}, "biaxial_strain_on_(0 0 1)_unless_another_is_named": {"strain_%": [-2.0, -1.0, 0.0, 1.0, 2.0], "stress_GPa": [-7.76, -3.63, 0.0, 3.2, 6.02], "volume_change_per_unit_strain": 1.36, "band_gap_eV": [6.792, 6.671, 6.554, 6.392, 6.232], "rise_of_the_valence_top_beyond_its_mean_slope_meV": [51, 29, 0, 15, 28], "charge_+2": {"plane": ["(0 1 0)", "(0 1 0)", null, "(0 0 1)", "(0 0 1)"], "change_in_formation_energy_meV": [146, 82, 0, -31, -74], "the_same_at_the_conduction_band_meV": [621, 315, 0, -356, -718], "mean_distance_from_Al_to_its_5_nearest_O_Å": [1.938, 1.944, 1.949, 1.956, 1.963], "mean_distance_from_N_to_its_1_nearest_Al_Å": [1.995, 2.005, 2.014, 2.01, 2.005]}, "charge_+1": {"plane": ["(0 0 1)", "(0 0 1)", null, "(1 0 0)", "(1 0 0)"], "change_in_formation_energy_meV": [17, 14, 0, 17, 28], "the_same_at_the_conduction_band_meV": [254, 130, 0, -145, -294], "mean_distance_from_N_to_its_1_nearest_Al_Å": [1.958, 1.972, 1.985, 1.978, 1.971], "mean_distance_from_Al_to_its_5_nearest_O_Å": [1.969, 1.975, 1.98, 1.989, 1.998]}, "charge_0": {"plane": ["(0 1 0)", "(0 1 0)", null, "(0 0 1)", "(0 0 1)"], "change_in_formation_energy_meV": [-46, -21, 0, 6, 8], "mean_distance_from_N_to_its_1_nearest_Al_Å": [1.882, 1.892, 1.902, 1.9, 1.897], "mean_distance_from_Al_to_its_1_nearest_N_Å": [1.882, 1.892, 1.902, 1.9, 1.897]}, "(+2/+1)_above_the_valence_band_eV": [0.413, 0.474, 0.542, 0.59, 0.644], "(+1/0)_above_the_valence_band_eV": [1.702, 1.729, 1.764, 1.753, 1.744]}, "uniaxial_stress_along_[1 1 0]_unless_another_is_named": {"strain_%": [-1.0, 0.0, 1.0], "stress_GPa": [-3.36, 0.0, 3.15], "volume_change_per_unit_strain": 0.65, "band_gap_eV": [6.59, 6.554, 6.438], "rise_of_the_valence_top_beyond_its_mean_slope_meV": [33, 0, 45], "charge_+2": {"direction": ["[1 0 -1]", null, "[1 1 0]"], "change_in_formation_energy_meV": [66, 0, 62], "the_same_at_the_conduction_band_meV": [137, 0, -171], "mean_distance_from_Al_to_its_5_nearest_O_Å": [1.945, 1.949, 1.952], "mean_distance_from_N_to_its_1_nearest_Al_Å": [2.015, 2.014, 2.011]}, "charge_+1": {"direction": ["[0 1 -1]", null, "[0 1 1]"], "change_in_formation_energy_meV": [-2, 0, 16], "the_same_at_the_conduction_band_meV": [33, 0, -101], "mean_distance_from_N_to_its_1_nearest_Al_Å": [1.988, 1.985, 1.982], "mean_distance_from_Al_to_its_5_nearest_O_Å": [1.976, 1.98, 1.985]}, "charge_0": {"direction": ["[1 0 -1]", null, "[1 1 0]"], "change_in_formation_energy_meV": [-9, 0, 4], "mean_distance_from_N_to_its_1_nearest_Al_Å": [1.898, 1.902, 1.901], "mean_distance_from_Al_to_its_1_nearest_N_Å": [1.898, 1.902, 1.901]}, "(+2/+1)_above_the_valence_band_eV": [0.473, 0.542, 0.496], "(+1/0)_above_the_valence_band_eV": [1.757, 1.764, 1.752]}}, "run_times": ["HSE06 relaxation and search for lower states of the perfect supercell, in the DFT code (160 atoms): 27 s on one H100.", "HSE06 relaxation and search for lower states, in the DFT code, 3 runs (160 atoms): 31 to 38 s each on one H100.", "HSE06 relaxations and searches for lower states under strain of the perfect supercell, in the DFT code, 2 runs (160 atoms): 40 to 42 s each on one H100.", "HSE06 relaxations and searches for lower states under strain of the perfect supercell, in the DFT code, 6 runs (160 atoms): 38 to 85 s each on one H200.", "HSE06 relaxations and searches for lower states under strain, in the DFT code, 3 runs (160 atoms): 157 to 262 s each on one H100.", "DD-r²SCAN relaxation and search for lower states of the perfect supercell, in the DFT code (160 atoms): 33 s on one H200.", "DD-r²SCAN relaxation and search for lower states, in the DFT code, 3 runs (160 atoms): 35 to 67 s each on one H100.", "r²SCAN relaxation and search for lower states of the perfect supercell, in the DFT code (160 atoms): 104 s on 8 vCPUs (AMD EPYC).", "r²SCAN relaxation and search for lower states, in the DFT code, 3 runs (160 atoms): 134 to 306 s each on 8 vCPUs (AMD EPYC 9755)."]}